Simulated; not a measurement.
{"formula": "Y3GeO2", "space_group": "Immm", "property": "plasma frequency and Fermi velocity", "method": {"name": "r²SCAN", "program": "The DFT code and BoltzTraP2 26.3.1", "known_error": "In our tests on 28 metals, its plasma frequencies missed the measured ones by 13% in the median and were mostly too high, most of all in the magnets Fe and FeSn, at 1.7 and 2.6 times the measured."}, "notes": ["BoltzTraP2 interpolated the bands from 308 irreducible k-points. The sums over the Fermi surface are at 300 K, without spin–orbit coupling. The plasma frequency is Drude's, unscreened. All electrons are taken to have one mean free path λ, which isn't calculated. Correlations that make electrons heavier are left out."], "structure": {"cell": {"a": 3.572, "b": 5.431, "c": 10.937}, "sites": [["Y", "2a", 0, 0, 0], ["Y", "4i", 0, 0, 0.3085], ["Ge", "2d", 0.5, 0, 0.5], ["O", "4j", 0.5, 0, 0.1633]], "relaxed_in": "r²SCAN", "starting_structure": "a guess, made by putting other elements into a structure that a learned potential had relaxed, and scaling its cell"}, "values": {"plasma_frequency_eV": 4.05, "rms_fermi_velocity_1e5_m_per_s": 5.44, "resistivity_times_mean_free_path_1e-16_ohm_m2": 18.0, "lowest_plasma_frequency_eV": 3.32, "highest_plasma_frequency_eV": 4.43, "resistivity_times_mean_free_path_along_best_axis_1e-16_ohm_m2": 14.8, "resistivity_times_mean_free_path_along_worst_axis_1e-16_ohm_m2": 26.9}, "ground_state": {"method": "r²SCAN", "program": "dft", "energy_above_hull_meV_per_atom": 353, "magnetic_order": "none"}, "notes_on_the_results": {"notes": ["The plasma frequency is 4.43 eV along b, 4.32 along a and 3.32 along c, with a root mean square of 4.05.", "The resistivity times λ is 14.8 × 10⁻¹⁶ Ω m² along a, 16.2 along b and 26.9 along c, with a harmonic mean of 18.0."]}, "run_times": {"this_property": ["r²SCAN single point with band energies (6 atoms, 432 k-points, bands at 112 k-points): 7 s on 4 vCPUs (AMD EPYC).", "r²SCAN single point with band energies, 2 runs (6 atoms, 432 k-points): 7 s (bands at 308 k-points) and 7 s (bands at 320 k-points) on 16 vCPUs (AMD EPYC).", "BoltzTraP2, band interpolation and Boltzmann transport, 2 runs (6 atoms): 4 s (4 bands, 308 irreducible k-points) and 5 s (3 bands, 112 irreducible k-points) on 4 vCPUs (AMD EPYC).", "Together these used 4.8 vCPU-minutes."]}}